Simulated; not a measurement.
{"title": "Diffusion of In through CoSi₂, as an interstitial", "series": ["Guests in CoSi₂, between the sites", "In in silicides, between the sites"], "method": "Plane-wave PAW DFT in our DFT code, in a neutral periodic cell of the ideal crystal, of fixed size, at 0 K, with no zero-point energy or spin–orbit coupling. The learned potential PET-OMat-S 1.0 proposed starting structures, and gives none of the values. r²SCAN relaxed them with quicker settings: a 2×2×2 k-mesh, a smearing of 0.2 eV, coarser grids, larger cores for a host's late metals, and plane waves that fade out around 390 eV. r²SCAN's energies are single points at those structures, on a 5×5×5 mesh (interpolated from a coarser one) with that cutoff at 510 eV and a search for lower electronic and magnetic states, and are extrapolated from a smearing of 0.1 eV to none. PBEsol, RPBE and optB86b-vdW gave single points on the coarse mesh, with spin only where r²SCAN has moments and with those structures stretched to each one's own lattice, and take r²SCAN's correction for the mesh.", "search": "The potential found 36 forms and tried 119 paths between them. r²SCAN then made 29 relaxations, screened the saddles that could matter by single points, and made 22 climbing-image elastic bands, from bent starts. No saddle's vibrations were calculated. The search lets the guest push out a host atom that stays near, but adds no other defect to the ideal crystal. This is diffusion through the perfect lattice, while in a real film grain boundaries are often much faster.", "definitions": "The migration barrier is the highest saddle of the lowest path found on which the guest can travel without end, over the defect's lowest form. The highest saddle over the guest's own element is the solution energy plus the barrier. The guest comes from body-centred tetragonal In. A relaxation volume is by how much the defect would swell a free crystal, and directions are on the conventional cell's three axes.", "known_errors": "Interstitials' barriers in compounds haven't been checked against measurements. In tests, a final mesh 1.6 times as dense moved 9 barriers by 0.01 eV on average (0.4% of their size, and 0.03 eV at most), and 21 vacancies' formation energies by 0.03 eV on average (1.4% of their size, and 0.13 eV at most). Cells of twice the size moved 14 barriers by 0.09 eV on average (3.0% of their size, and 0.39 eV at most), and 12 vacancies' formation energies by 0.07 eV on average (2.3% of their size, and 0.29 eV at most). VASP in our DFT code's place moved 7 barriers by 0.01 eV on average (0.3% of their size, and 0.02 eV at most), and 4 vacancies' formation energies by 0.01 eV on average (0.3% of their size, and 0.02 eV at most). The search can miss a lower path or form. Of 53 routes that a test searched again, twice as hard and with other potentials, 4 ended with a saddle or a resting form over 0.1 eV lower, and 2 with one that much higher, by up to 23% of the barrier. ", "host": {"name": "CoSi₂", "structure": "fluorite", "space_group": "Fm-3m (225)", "r²SCAN lattice constants, Å": [5.316, 5.316, 5.316], "r²SCAN bulk modulus, GPa": 197, "supercell": "192 sites, at least 15.04 Å from their images", "formation energy, eV per atom": {"r²SCAN": -0.41, "PBEsol": -0.58, "RPBE": -0.41, "optB86b-vdW": -0.45}, "r²SCAN mean Bader charges, e": {"Co": -1.16, "Si": 0.58}, "r²SCAN chemical potentials, in eV from the pure elements'": {"Co-rich": {"Co": 0.0, "Si": -0.62}, "Si-rich": {"Co": -1.23, "Si": 0.0}}}, "values": {"migration barrier, eV": {"r²SCAN": 2.55, "PBEsol": 2.53, "RPBE": 2.27, "optB86b-vdW": 2.41}, "solution energy, eV": {"r²SCAN": 3.38, "PBEsol": 3.17, "RPBE": 3.24, "optB86b-vdW": 3.29}, "highest saddle over the guest's own element, eV": {"r²SCAN": 5.93, "PBEsol": 5.71, "RPBE": 5.51, "optB86b-vdW": 5.7}, "directions": "That barrier is for travel in all three dimensions.", "with the guest never resting on a host atom's site": {"lowest such form over the lowest of all, eV": {"r²SCAN": 1.44, "PBEsol": 1.43, "RPBE": 1.48, "optB86b-vdW": 1.45}, "migration barrier from that form, eV": {"r²SCAN": 3.14, "PBEsol": 2.71, "RPBE": 2.61, "optB86b-vdW": 2.94}}, "agreement": "r²SCAN, PBEsol, RPBE and optB86b-vdW put the migration barrier from 2.27 to 2.55 eV, a spread of 11% of r²SCAN's value."}, "rates": {"about": "Each is log₁₀ of a rate in s⁻¹, as ν exp(−E/kT) with that functional's energy. ν is 3.7 THz, the frequency in a sine-shaped well of the limiting hop's r²SCAN height, length and mass. That leaves out the entropy and the number of equivalent hops, which can add two or more decades, and an error of 0.1 eV is 0.75 decades at 400 °C.", "one interstitial's passages over the highest saddle": {"100 °C": {"r²SCAN": -21.9, "PBEsol": -21.6, "RPBE": -18.1, "optB86b-vdW": -20.0}, "400 °C": {"r²SCAN": -6.5, "PBEsol": -6.4, "RPBE": -4.4, "optB86b-vdW": -5.5}, "800 °C": {"r²SCAN": 0.6, "PBEsol": 0.7, "RPBE": 1.9, "optB86b-vdW": 1.2}}}, "the lowest form, in r²SCAN": {"form": "The guest is on a site of Si, 0.04 Å from its centre. An atom of Si (2.5 Å from the guest) stands on a site of Co. An atom of Co (4.1 Å from the guest) lies off the sites, 2.27 Å from an atom of Si.", "guest's nearest atoms' distances, Å": {"Co": [2.44, 2.44, 2.44], "Si": [2.51, 2.71, 2.71, 2.72, 2.8, 2.8, 2.8]}, "guest's Bader charge, e": 0.52, "guest's Bader volume, Å³": 15.5, "guest's moment, μB": 0.0, "relaxation volume, Å³": 21.5, "atoms around the guest (x y z from it, Å)": "Co -1.41 1.41 -1.41; Co 1.44 -1.40 -1.39; Co -1.39 -1.40 1.44; Si 1.48 1.40 1.48; Si 0.03 0.00 -2.71; Si -2.71 0.00 0.03; Si 0.02 -2.72 0.03; Si -0.18 2.79 -0.18; Si 2.80 -0.07 -0.08; Si -0.08 -0.07 2.80"}, "the highest saddle, in r²SCAN": {"on a hop in which": "an atom of Si moves 2.28 Å, an atom of Co moves 2.23 Å and the guest moves 1.82 Å", "guest's nearest atoms' distances, Å": {"Si": [2.53, 2.59, 2.6, 2.62, 2.72, 2.82, 2.83, 3.05], "Co": [2.63, 3.19, 3.19]}, "guest's Bader charge, e": 0.34, "guest's Bader volume, Å³": 17.1, "guest's moment, μB": 0.0, "relaxation volume, Å³": 26.2, "atoms around the guest (x y z from it, Å)": "Si -1.88 -1.23 -1.15; Si 1.71 -1.80 -0.73; Si 1.31 1.86 -1.25; Si 1.37 -1.44 1.70; Co -0.26 2.59 0.31; Si -1.76 -1.17 1.73; Si -1.83 1.78 -1.22; Si 1.26 1.74 1.84; Si -1.77 1.70 1.81; Co -0.21 -2.26 -2.24; Co 2.29 0.14 -2.21"}, "path": {"about": "Energies here are r²SCAN's with the quicker settings, over form A, which is the lowest with the final ones. These hops can be repeated without end, and each round advances the guest by 2.66 Å along [1 0 0] on average.", "forms": {"A": {"energy, eV": 0.0, "form": "The guest is on a site of Si, 0.04 Å from its centre. An atom of Si (2.5 Å from the guest) stands on a site of Co. An atom of Co (4.1 Å from the guest) lies off the sites, 2.27 Å from an atom of Si."}, "B": {"energy, eV": 0.14, "form": "The guest is on a site of Co, 0.1 Å from its centre. An atom of Co (2.6 Å from the guest) lies off the sites, 2.39 Å from an atom of Si."}, "C": {"energy, eV": 0.53, "form": "The guest is on a site of Si, 0.44 Å from its centre. Empty or shared site: Co (1.9 Å from the guest). An atom of Si (2.6 Å from the guest) stands on a site of Co. An atom of Co (3.9 Å from the guest) lies off the sites, 2.31 Å from an atom of Si. An atom of Co (4.3 Å from the guest) lies off the sites, 2.25 Å from an atom of Si."}}, "hops": [{"from": "B", "to": "C", "in which": "an atom of Si moves 2.28 Å, an atom of Co moves 2.23 Å and the guest moves 1.82 Å", "top, eV": 2.46}, {"from": "C", "to": "A", "in which": "an atom of Co moves 2.41 Å", "top, eV": 1.48}, {"from": "A", "to": "C", "in which": "an atom of Co moves 2.41 Å", "top, eV": 1.48}, {"from": "C", "to": "B", "in which": "an atom of Si moves 2.28 Å, an atom of Co moves 2.23 Å and the guest moves 1.82 Å", "top, eV": 2.46}]}, "run_times": ["r²SCAN relaxation of the perfect supercell, in our DFT code (192 atoms): 121 s on 16 vCPUs (AMD EPYC).", "r²SCAN single points at the full cutoff, on the fine mesh with a search for lower electronic states, and on the coarse mesh, in our DFT code, 5 runs (192 to 193 atoms): 893 to 1,749 s each on 32 vCPUs (AMD EPYC, Intel Xeon).", "single points in PBEsol, RPBE, optB86b-vdW, in our DFT code, 2 runs (192 to 193 atoms): 211 to 936 s each on 8 vCPUs (AMD EPYC, Intel Xeon).", "relaxations of a reference crystal or molecule in each functional, in our DFT code, 8 runs (2 to 8 atoms): 6 to 29 s each on 8 vCPUs (AMD EPYC).", "a search for forms and paths with the learned potential PET-OMat-S 1.0, which only proposes structures, 2 runs (193 atoms): 1,488 to 2,626 s each on 8 vCPUs (AMD EPYC, Intel Xeon).", "a stretch of the search for the lowest path, which is many r²SCAN relaxations and elastic bands, in our DFT code, 9 runs (193 atoms): 9 to 3,927 s each on 16 vCPUs (AMD EPYC, Intel Xeon)."]}